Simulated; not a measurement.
{"material": "P-3m1 BaMg₂As₂(10-11) on Fm-3m PbSe(100)", "family": "junctions of semiconductors and insulators", "design": {"substrate": "PbSe", "film": "BaMg2As2", "fit": 1}, "method": "One abrupt interface between two stoichiometric slabs in vacuum, at 0 K, with the film strained to the substrate. Indices are on the axes of each space group's standard setting. Each crystal was relaxed beforehand in r²SCAN+rVV10 in VASP. The learned potential PET-MAD ranked its faces and endings, and with D3 chose the arrangement, and but for magnetic metals and some other magnets set the film's thinning and inner displacements and each slab's far face, which DFT holds as they are. r²SCAN+rVV10 in our DFT code (PAW, 480 eV, dipole correction) relaxed up to 6 Å on each side of the interface, and the same atoms of each slab alone, for up to three pairs of endings. The values are those of the pair with the highest work of separation less the cost of its two cuts, which is the potential's less what the bare slabs gain in DFT. Band edges are those of the unstrained bulk crystals in HSE06, plus any spin–orbit shift, lined up by the atoms' potentials in each slab's middle, and followed to the interface along any field there. The spin–orbit shifts of PbSe are HSE06's own, on that build. They're how far the whole zone's edges move, against the mean potential, when the coupling is turned on. The spin–orbit shifts of BaMg₂As₂ are from r²SCAN in VASP.", "check_against_measurements": {"summary": "The valence offsets were compared with published measurements on 103 pairs, whatever face was measured, and the conduction offsets on 40, many of them derived from measured gaps. They were 0.91 and 0.93 eV off (root mean square). Half of the valence offsets were within 0.38 eV, but 19 missed by over 1 eV, and the worst by 3.9 eV. Sorted afterwards, those with a face that is said to be made neutral by a partly filled plane, or with a warning of a field, did no better than predicting no change, and those with a gap of over 6 eV were about 1.2 eV off. The work and the dipole are unchecked. About a fifth of the library was added after this comparison: most of its magnets, ordered alloys and semimetals, every crystal of over 24 atoms, and those with Pr, Nd or a noble gas.", "properties": {"valence offset": {"bar": "missed, with a mean error in a change of 0.92 eV, against a bar of 0.35 and 1.76 for predicting no change", "least_change_taken_as_resolved": "0.95 eV"}, "conduction offset": {"bar": "missed, with a mean error in a change of 0.70 eV, against a bar of 0.35 and 1.42 for predicting no change", "least_change_taken_as_resolved": "0.95 eV"}}}, "known_limit": "Our DFT code often warns that a k-mesh, which is shifted off Γ, lacks the crystal's symmetry. For 107 bulk crystals with that warning, the HSE06 gaps were within 0.1 eV of VASP's. Its effect on the slabs is untested.", "warnings": ["Nothing tests how far the two crystals would react in time, or whether this interface could be grown. Other faces, endings or oxygen contents can give very different values."], "caution": "Some of these results are doubtful; see the notes after them.", "substrate": {"formula": "PbSe", "space_group": "Fm-3m", "lattice_lengths_A": [6.145, 6.145, 6.145], "face": "(100)", "cells_in_the_ending": 1, "outer_planes_before_relaxing": "PbSe, PbSe at 3.1 Å", "on_the_relaxed_bare_face": "each element's outermost atom lies at a depth of 0.0 Å for Se and 0.0 Å for Pb", "hse06_gap_eV": 0.15, "r2scan_rvv10_gap_without_spin_orbit_coupling_eV": 0.57, "spin_orbit_coupling_included": true, "bare_ionisation_energy_eV": 4.51, "bare_electron_affinity_eV": 4.35}, "film": {"formula": "BaMg2As2", "space_group": "P-3m1", "lattice_lengths_A": [4.468, 4.468, 7.729], "face": "(10-11)", "cells_in_the_ending": 1, "outer_planes_before_relaxing": "Mg, BaAs at 0.9 Å, As at 1.2 Å, Mg at 2.0 Å", "on_the_relaxed_bare_face": "each element's outermost atom lies at a depth of 0.0 Å for Mg, 0.4 Å for As and 0.6 Å for Ba", "note": "The lattice lengths are the unstrained crystal's, and the bare levels the strained film's.", "hse06_gap_eV": 1.57, "r2scan_rvv10_gap_without_spin_orbit_coupling_eV": 1.4, "spin_orbit_coupling_included": true, "bare_ionisation_energy_eV": 3.8, "bare_electron_affinity_eV": 2.22}, "fit": "2 cells of BaMg₂As₂(10-11) on 4 of PbSe(100), with [1-210] along [011], in 75.5 Å² and 134 atoms; the film is strained by +0.5% and −2.8% in the plane and +0.6% along its normal", "values": {"valence_offset_eV": -0.24, "conduction_offset_eV": 1.18, "work_of_separation_J_per_m2": 0.8, "shortest_distance_across_A": 2.65, "interface_dipole_eV": -0.95, "alignment": "straddling (type I), with the lower conduction edge in PbSe and the higher valence edge in PbSe"}, "standard_errors": {}, "definitions": {"valence_offset_eV": "The film's valence edge less the substrate's.", "conduction_offset_eV": "The film's conduction edge less the substrate's.", "work_of_separation_J_per_m2": "The energy to part the interface into two relaxed slabs, with the film still strained.", "shortest_distance_across_A": "The shortest distance between an atom of the substrate and one of the film.", "interface_dipole_eV": "How far joining raises the film's levels against the substrate's, from where a common vacuum level puts them."}, "search": ["the learned potential PET-MAD, with D3's dispersion, relaxed 32 placings, and has a work of separation of 0.81 J/m² for this one", "PbSe ends, before relaxing and in one cell of its face, in PbSe, PbSe at 3.1 Å", "BaMg₂As₂ ends, before relaxing and in one cell of its face, in Mg, BaAs at 0.9 Å, As at 1.2 Å, Mg at 2.0 Å"], "other_endings": [], "bonding": "shortest distance across 2.65 Å (Mg–Se, the film's atom first); contacts within 1.17 times their covalent radii and 0.7 Å of both atoms' shortest: Mg–Se 2.6 per nm² at 2.65 Å, Ba–Se 2.6 per nm² at 3.29–3.30 Å, Ba–Pb 1.3 per nm² at 4.00 Å", "structure": {"cell_A": [[4.345, 0.0, 0.0], [0.0, 17.381, 0.0], [0.0, 0.0, 60.48]], "symbols": "Pb Se Pb Se Pb Se Pb Se Pb Se Pb Se Pb Se Pb Se Pb Se Pb Se Pb Se Pb Se Pb Se Pb Se Pb Se Pb Se Pb Se Pb Se Pb Se Pb Se Pb Se Pb Se Pb Se Pb Se Pb Se Pb Se Pb Se Pb Se Pb Se Pb Se Pb Se Pb Se Mg As Ba As Mg Mg As Ba As Mg Mg As Ba As Mg Mg As Ba As Mg Mg As Ba As Mg Mg As Ba As Mg Mg As Ba As Mg Mg As Ba As Mg Mg As Ba As Mg Mg As Ba As Mg Mg As Ba As Mg Mg As Ba As Mg Mg As Ba As Mg Mg As Ba As Mg", "substrate_atoms": 64, "positions_from_the_learned_potential_A": [[2.17, 2.17, 7.14], [4.34, 17.37, 7.12], [4.34, 17.38, 10.02], [2.17, 2.17, 10.02], [2.17, 2.17, 13.23], [0.0, 0.0, 13.23], [0.0, 0.0, 16.3], [2.17, 2.17, 16.3], [2.17, 2.17, 19.37], [0.0, 0.0, 19.37], [0.0, 0.0, 22.44], [2.17, 2.17, 22.44], [2.13, 2.15, 25.48], [0.02, 17.37, 25.59], [0.25, 17.33, 28.87], [2.08, 2.17, 28.49], [2.17, 6.52, 7.14], [4.34, 4.34, 7.12], [4.34, 4.34, 10.02], [2.17, 6.51, 10.02], [2.17, 6.52, 13.23], [0.0, 4.35, 13.23], [0.0, 4.35, 16.3], [2.17, 6.52, 16.3], [2.17, 6.52, 19.37], [0.0, 4.35, 19.37], [0.0, 4.35, 22.44], [2.17, 6.52, 22.44], [2.12, 6.56, 25.53], [4.32, 4.34, 25.52], [4.04, 4.36, 28.54], [2.05, 6.51, 28.59], [2.17, 10.86, 7.14], [4.34, 8.68, 7.12], [4.34, 8.69, 10.02], [2.17, 10.86, 10.02], [2.17, 10.86, 13.23], [0.0, 8.69, 13.23], [0.0, 8.69, 16.3], [2.17, 10.86, 16.3], [2.17, 10.86, 19.37], [0.0, 8.69, 19.37], [0.0, 8.69, 22.44], [2.17, 10.86, 22.44], [2.22, 10.82, 25.48], [4.34, 8.68, 25.57], [4.1, 8.63, 28.89], [2.27, 10.85, 28.49], [2.17, 15.21, 7.14], [4.34, 13.03, 7.12], [4.34, 13.04, 10.02], [2.17, 15.2, 10.02], [2.17, 15.21, 13.23], [0.0, 13.04, 13.23], [0.0, 13.04, 16.3], [2.17, 15.21, 16.3], [2.17, 15.21, 19.37], [0.0, 13.04, 19.37], [0.0, 13.04, 22.44], [2.17, 15.21, 22.44], [2.22, 15.25, 25.53], [0.04, 13.03, 25.52], [0.31, 13.04, 28.52], [2.29, 15.2, 28.59], [3.3, 11.96, 53.36], [1.13, 10.65, 52.92], [3.3, 8.12, 52.78], [3.3, 14.39, 52.46], [1.13, 13.13, 51.58], [1.13, 10.21, 50.25], [3.3, 8.88, 49.47], [1.13, 6.39, 49.2], [1.13, 12.59, 48.97], [3.3, 11.28, 48.2], [3.3, 8.43, 46.76], [1.13, 7.12, 45.94], [1.13, 13.32, 45.74], [3.3, 10.84, 45.54], [1.13, 9.54, 44.72], [1.13, 6.68, 43.28], [1.13, 14.07, 42.46], [3.3, 11.58, 42.26], [1.13, 9.1, 42.06], [3.3, 7.79, 41.24], [1.13, 13.63, 39.8], [3.3, 12.33, 38.98], [1.13, 9.84, 38.78], [3.3, 7.35, 38.57], [3.3, 14.74, 37.76], [3.3, 11.89, 36.31], [1.13, 10.58, 35.51], [3.32, 8.09, 35.31], [3.25, 14.31, 35.09], [1.07, 13.01, 34.32], [1.08, 10.1, 32.89], [3.34, 8.81, 31.98], [3.18, 15.02, 31.77], [0.95, 12.55, 31.7], [3.1, 11.26, 30.99], [1.13, 3.27, 53.36], [3.3, 1.96, 52.92], [1.13, 16.81, 52.78], [1.13, 5.69, 52.46], [3.3, 4.44, 51.58], [3.3, 1.52, 50.25], [1.13, 0.19, 49.47], [3.3, 15.08, 49.2], [3.3, 3.9, 48.97], [1.13, 2.59, 48.2], [1.13, 17.12, 46.76], [3.3, 15.81, 45.94], [3.3, 4.63, 45.74], [1.13, 2.15, 45.54], [3.3, 0.85, 44.72], [3.3, 15.37, 43.28], [3.3, 5.38, 42.46], [1.13, 2.89, 42.26], [3.3, 0.4, 42.06], [1.13, 16.48, 41.24], [3.3, 4.94, 39.8], [1.13, 3.64, 38.98], [3.3, 1.15, 38.78], [1.13, 16.04, 38.57], [1.13, 6.05, 37.76], [1.13, 3.2, 36.31], [3.29, 1.89, 35.52], [1.1, 16.78, 35.31], [1.17, 5.62, 35.09], [3.35, 4.32, 34.33], [3.34, 1.41, 32.9], [1.09, 0.12, 31.99], [1.25, 6.32, 31.78], [3.46, 3.86, 31.7], [1.31, 2.56, 31.0]], "relaxed_positions_A": [[2.17, 2.17, 7.14], [4.34, 17.37, 7.12], [4.34, 17.38, 10.02], [2.17, 2.17, 10.02], [2.17, 2.17, 13.23], [0.0, 0.0, 13.23], [0.0, 0.0, 16.3], [2.17, 2.17, 16.3], [2.17, 2.17, 19.37], [0.0, 0.0, 19.37], [0.0, 0.0, 22.44], [2.17, 2.17, 22.44], [2.13, 2.15, 25.49], [0.02, 17.38, 25.59], [0.23, 17.33, 28.81], [2.1, 2.16, 28.5], [2.17, 6.52, 7.14], [4.34, 4.34, 7.12], [4.34, 4.34, 10.02], [2.17, 6.51, 10.02], [2.17, 6.52, 13.23], [0.0, 4.35, 13.23], [0.0, 4.35, 16.3], [2.17, 6.52, 16.3], [2.17, 6.52, 19.37], [0.0, 4.35, 19.37], [0.0, 4.35, 22.44], [2.17, 6.52, 22.44], [2.14, 6.54, 25.52], [4.32, 4.34, 25.52], [4.07, 4.34, 28.54], [2.07, 6.52, 28.58], [2.17, 10.86, 7.14], [4.34, 8.68, 7.12], [4.34, 8.69, 10.02], [2.17, 10.86, 10.02], [2.17, 10.86, 13.23], [0.0, 8.69, 13.23], [0.0, 8.69, 16.3], [2.17, 10.86, 16.3], [2.17, 10.86, 19.37], [0.0, 8.69, 19.37], [0.0, 8.69, 22.44], [2.17, 10.86, 22.44], [2.23, 10.83, 25.49], [4.34, 8.68, 25.58], [4.13, 8.63, 28.82], [2.26, 10.85, 28.5], [2.17, 15.21, 7.14], [4.34, 13.03, 7.12], [4.34, 13.04, 10.02], [2.17, 15.2, 10.02], [2.17, 15.21, 13.23], [0.0, 13.04, 13.23], [0.0, 13.04, 16.3], [2.17, 15.21, 16.3], [2.17, 15.21, 19.37], [0.0, 13.04, 19.37], [0.0, 13.04, 22.44], [2.17, 15.21, 22.44], [2.22, 15.24, 25.53], [0.04, 13.03, 25.52], [0.3, 13.03, 28.53], [2.28, 15.21, 28.58], [3.29, 11.98, 53.38], [1.12, 10.67, 52.94], [3.29, 8.15, 52.8], [3.29, 14.41, 52.48], [1.12, 13.15, 51.6], [1.12, 10.23, 50.27], [3.29, 8.9, 49.49], [1.12, 6.42, 49.22], [1.12, 12.62, 48.99], [3.29, 11.3, 48.22], [3.29, 8.45, 46.78], [1.12, 7.15, 45.96], [1.12, 13.35, 45.76], [3.29, 10.86, 45.56], [1.12, 9.56, 44.74], [1.12, 6.71, 43.3], [1.12, 14.09, 42.48], [3.29, 11.61, 42.28], [1.12, 9.12, 42.08], [3.29, 7.82, 41.26], [1.12, 13.66, 39.82], [3.29, 12.35, 39.0], [1.12, 9.86, 38.8], [3.29, 7.38, 38.59], [3.29, 14.77, 37.78], [3.29, 11.92, 36.33], [1.13, 10.59, 35.53], [3.31, 8.1, 35.31], [3.25, 14.33, 35.11], [1.06, 13.02, 34.33], [1.08, 10.1, 32.9], [3.34, 8.8, 31.99], [3.17, 15.02, 31.75], [0.95, 12.55, 31.7], [3.1, 11.24, 30.99], [1.12, 3.29, 53.38], [3.3, 1.98, 52.94], [1.12, 16.84, 52.8], [1.12, 5.72, 52.48], [3.29, 4.46, 51.6], [3.29, 1.54, 50.27], [1.12, 0.21, 49.49], [3.29, 15.11, 49.22], [3.29, 3.92, 48.99], [1.12, 2.61, 48.22], [1.12, 17.14, 46.78], [3.29, 15.84, 45.96], [3.29, 4.66, 45.76], [1.12, 2.17, 45.56], [3.29, 0.87, 44.74], [3.29, 15.4, 43.3], [3.29, 5.4, 42.48], [1.12, 2.92, 42.28], [3.29, 0.43, 42.08], [1.12, 16.51, 41.26], [3.29, 4.97, 39.82], [1.12, 3.66, 39.0], [3.29, 1.17, 38.8], [1.12, 16.07, 38.59], [1.12, 6.08, 37.78], [1.12, 3.23, 36.33], [3.28, 1.9, 35.53], [1.1, 16.79, 35.31], [1.16, 5.64, 35.1], [3.34, 4.33, 34.33], [3.33, 1.41, 32.9], [1.07, 0.11, 31.99], [1.24, 6.33, 31.76], [3.46, 3.85, 31.7], [1.3, 2.55, 31.0]], "largest_force_eV_per_A": 0.076}, "notes_on_the_results": {"warnings": ["Spin–orbit coupling may close or invert PbSe's gap, so its edges may be out by a few tenths of an eV.", "The comparison with measurements had no search of the whole zone, and took every spin–orbit shift from r²SCAN, so it doesn't test how the edges of PbSe are found here."]}, "run_times": ["structure search with the learned potential PET-MAD and D3 (134 atoms): 182 s on 16 vCPUs (AMD EPYC).", "r²SCAN+rVV10 potentials and edges of a bulk crystal in our DFT code, 2 runs (2 to 5 atoms): 4 s each on 16 vCPUs (AMD EPYC).", "HSE06 band edges of a bulk crystal in our DFT code, 2 runs (2 to 5 atoms): 6 s each on 16 vCPUs (AMD EPYC).", "r²SCAN+rVV10 relaxation of a slab in our DFT code, 3 runs (64 to 134 atoms): 139 to 905 s each on 16 vCPUs (Intel Xeon).", "r²SCAN+rVV10 single point of a slab in our DFT code, 3 runs (64 to 134 atoms): 93 to 295 s each on 16 vCPUs (AMD EPYC, Intel Xeon).", "HSE06 band edges of PbSe, at listed points and over the zone, in our DFT code (2 atoms): 9 s on 16 vCPUs (Intel Xeon).", "HSE06 band edges of PbSe over the zone, without and with spin–orbit coupling, each started from r²SCAN, in our DFT code (2 atoms): 41 s on 16 vCPUs (Intel Xeon).", "HSE06 band edges of BaMg₂As₂, at listed points and over the zone, in our DFT code (5 atoms): 15 s on 16 vCPUs (Intel Xeon)."]}